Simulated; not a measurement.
{"title": "Ordered monolayers of R–SH (R = 1H,1H,2H,2H-perfluorodecyl) on bare Co(0001)", "method": "Plane-wave PAW DFT in VASP 6.6.1, at 0 K with no vibrations. rev-vdW-DF2 relaxed the structures, and r²SCAN+rVV10, optB88-vdW and BEEF-vdW are single points on those. The three vdW-DFs use VASP's recommended PAW datasets at 500 eV, and r²SCAN+rVV10 harder ones at 600 eV. The single points have real-space projectors, a dipole correction and on a metal a finer mesh of k-points than the relaxations. Smearing is Gaussian, of 0.15 eV on a metal and otherwise 0.03, and energies are extrapolated to none. At each density, rigid molecules with extended chains were packed from random starts, the learned potential PET-MAD-S with D3 relaxed and varied the best of those, and DFT relaxed the lowest few. The free molecule is the lowest of up to four conformers, with its chain extended. The face is a ferromagnet, with collinear spins.", "known_errors": "This kind of calculation missed our marks against measured monolayers, each of which was compared at its measured density, or else at the one with the lowest energy per molecule. For 33 layers the change of work function was off by 0.5 to 0.6 eV (69 to 87%, by the functional), mostly too negative, which is about as poor as guessing one value. Only 8 of those were measured from a clean face, and there rev-vdW-DF2 was off by 0.4 eV (56%). The tilts of 22 were off by 23° (109%), mostly too large. The thicknesses of 13 were off by 18%, and the densities of 18 by 19%, both mostly too small. The energies are unchecked. A second, harder search of 55 random layers found a packing over 0.1 eV lower for 3 of them, by up to 0.3 eV (16%). It moved their changes of work function, which depend strongly on the packing, by about 0.14 eV (12%) on average, and by up to 1.6 eV. Finer k-points moved 16 layers' energies by at most 0.02 eV (0.3% on average). The layer is a perfect crystal with at most three molecules in its cell, on a flat face. So small a cell can space the heads unevenly, which overstates a layer's crowding. A real layer has disordered chains, domains and pinholes, and may rebuild the face, as thiolates do on Cu, Ag and Au by binding adatoms. The search started from the stated form of the head, with acidic protons free to move, so another form may be lower. No barrier to forming the layer, or to its falling apart, was calculated. The energies leave out the entropy that a gas loses on binding, and any solvent, so they don't by themselves say which density forms. ", "face": {"name": "bare Co(0001)", "made": "The slab was cut from the bulk crystal, with 4 atomic layers. The lowest 2 are held at the bulk's places. It keeps the lattice constants of r²SCAN+rVV10, and was relaxed again in each layer's own cell."}, "molecule": {"formula": "C₁₀H₅F₁₇S", "smiles": "SCCC(F)(F)C(F)(F)C(F)(F)C(F)(F)C(F)(F)C(F)(F)C(F)(F)C(F)(F)F", "R": "1H,1H,2H,2H-perfluorodecyl"}, "equation": "R–SH → RS* + ½ H₂", "notation": "* marks what is on the face, and a negative energy is downhill from the clean face and the gas. A tilt is from the face's normal, and the thickness runs from the clean face's highest atom to each molecule's highest, both other than H, and is averaged over the cell's molecules. The change of work function is that of the vacuum level over the face, against that under the slab. The change of moment is the whole cell's spin less the clean slab's, and is uncertain by about 0.2 μB, a third of a thiolate's.", "layers": [{"molecules_per_nm²": 3.81, "area_per_molecule_Å²": 26.3, "molecules_in_the_cell": 2, "k_points": "4×8, and 3×6 in r²SCAN+rVV10", "energy_of_the_equation_per_molecule_eV": {"rev-vdW-DF2": -2.36, "r²SCAN+rVV10": -2.6, "optB88-vdW": -2.83, "BEEF-vdW": -2.05}, "energy_per_area_in_rev-vdW-DF2_eV_per_nm²": -9.0, "change_of_work_function_eV": {"rev-vdW-DF2": 0.21, "r²SCAN+rVV10": 0.17, "optB88-vdW": 0.27, "BEEF-vdW": 0.41}, "change_of_moment_per_molecule_μB": {"rev-vdW-DF2": -0.6, "r²SCAN+rVV10": 0.0, "optB88-vdW": -0.6, "BEEF-vdW": -0.5}, "work_function_of_the_clean_slab_eV": {"rev-vdW-DF2": 5.23, "r²SCAN+rVV10": 5.12, "optB88-vdW": 5.24, "BEEF-vdW": 5.14}, "tilt_of_each_tail_degrees": [25, 29], "thickness_Å": 14.4, "gauche_bonds_within_the_cell's_tails": 0, "each_molecule's_bonds_to_the_face_Å": ["S–Co 2.19, S–Co 2.21, S–Co 2.82", "S–Co 2.18, S–Co 2.23, S–Co 2.28"], "packings_relaxed_with_the_potential": 80, "DFT's_other_packings_above_it_eV_per_molecule": [0.02, 0.04]}, {"molecules_per_nm²": 3.17, "area_per_molecule_Å²": 31.5, "molecules_in_the_cell": 1, "k_points": "7×9, and 5×6 in r²SCAN+rVV10", "energy_of_the_equation_per_molecule_eV": {"rev-vdW-DF2": -2.45, "r²SCAN+rVV10": -2.74, "optB88-vdW": -2.91, "BEEF-vdW": -2.12}, "energy_per_area_in_rev-vdW-DF2_eV_per_nm²": -7.8, "change_of_work_function_eV": {"rev-vdW-DF2": -0.11, "r²SCAN+rVV10": -0.14, "optB88-vdW": -0.07, "BEEF-vdW": 0.07}, "change_of_moment_per_molecule_μB": {"rev-vdW-DF2": -0.6, "r²SCAN+rVV10": 0.2, "optB88-vdW": -0.6, "BEEF-vdW": -0.4}, "work_function_of_the_clean_slab_eV": {"rev-vdW-DF2": 5.23, "r²SCAN+rVV10": 5.11, "optB88-vdW": 5.24, "BEEF-vdW": 5.14}, "tilt_of_each_tail_degrees": [43], "thickness_Å": 12.3, "gauche_bonds_within_the_cell's_tails": 0, "each_molecule's_bonds_to_the_face_Å": ["S–Co 2.20, S–Co 2.20, S–Co 2.81"], "packings_relaxed_with_the_potential": 66, "DFT's_other_packings_above_it_eV_per_molecule": [0.06, 0.2]}, {"molecules_per_nm²": 2.72, "area_per_molecule_Å²": 36.8, "molecules_in_the_cell": 1, "k_points": "7×7, and 5×5 in r²SCAN+rVV10", "energy_of_the_equation_per_molecule_eV": {"rev-vdW-DF2": -2.4, "r²SCAN+rVV10": -2.5, "optB88-vdW": -2.74, "BEEF-vdW": -2.14}, "energy_per_area_in_rev-vdW-DF2_eV_per_nm²": -6.5, "change_of_work_function_eV": {"rev-vdW-DF2": -0.2, "r²SCAN+rVV10": -0.28, "optB88-vdW": -0.16, "BEEF-vdW": -0.04}, "change_of_moment_per_molecule_μB": {"rev-vdW-DF2": -0.6, "r²SCAN+rVV10": 0.1, "optB88-vdW": -0.7, "BEEF-vdW": -0.5}, "work_function_of_the_clean_slab_eV": {"rev-vdW-DF2": 5.23, "r²SCAN+rVV10": 5.11, "optB88-vdW": 5.23, "BEEF-vdW": 5.14}, "tilt_of_each_tail_degrees": [47], "thickness_Å": 12.1, "gauche_bonds_within_the_cell's_tails": 0, "each_molecule's_bonds_to_the_face_Å": ["S–Co 2.19, S–Co 2.21, S–Co 2.24"], "packings_relaxed_with_the_potential": 55, "DFT's_other_packings_above_it_eV_per_molecule": [0.12, 0.14]}], "between_the_densities": {"molecules_per_nm²_with_the_lowest_energy_per_molecule": {"rev-vdW-DF2": 3.17, "r²SCAN+rVV10": 3.17, "optB88-vdW": 3.17, "BEEF-vdW": 2.72}, "one_density_is_within_0.05_eV_of_the_lowest_in_every_method": true, "energy_of_each_added_molecule_eV": {"from 2.72 to 3.17 per nm²": {"rev-vdW-DF2": -2.8, "r²SCAN+rVV10": -4.2, "optB88-vdW": -3.9, "BEEF-vdW": -2.0}, "from 3.17 to 3.81 per nm²": {"rev-vdW-DF2": -1.9, "r²SCAN+rVV10": -1.9, "optB88-vdW": -2.4, "BEEF-vdW": -1.7}}, "note": "An added molecule's energy is a small difference between two layers, which magnifies their errors several times."}, "structure_of_one_layer": {"molecules_per_nm²": 3.17, "cell_Å": [[-1.232, 6.4, 0.0], [-4.927, 0.0, 0.0], [0.0, 0.0, 42.0]], "atoms_Å": ["Co -2.46 1.42 1.00 held", "Co -1.23 0.71 3.00 held", "Co -2.47 1.42 5.04", "Co -1.24 0.73 6.96", "Co -3.69 3.56 1.00 held", "Co -2.46 2.84 3.00 held", "Co -3.69 3.57 5.02", "Co -2.46 2.86 6.95", "Co -4.93 5.69 1.00 held", "Co -3.69 4.98 3.00 held", "Co -4.91 5.70 5.06", "Co -3.68 4.95 7.03", "Co -4.93 1.42 1.00 held", "Co -3.69 0.71 3.00 held", "Co -4.92 1.42 5.03", "Co -3.72 0.74 7.04", "Co -1.23 3.56 1.00 held", "Co -4.93 2.84 3.00 held", "Co -1.23 3.56 5.02", "Co -4.93 2.84 6.95", "Co -2.46 5.69 1.00 held", "Co -1.23 4.98 3.00 held", "Co -2.46 5.69 5.04", "Co -1.22 4.98 6.96", "S -4.34 6.02 8.84", "C -5.61 5.10 9.85", "C -4.89 4.03 10.65", "C -5.85 3.16 11.44", "F -6.57 2.33 10.59", "F -6.77 3.93 12.12", "C -5.11 2.28 12.49", "F -4.48 3.14 13.35", "F -4.16 1.55 11.82", "C -5.96 1.27 13.34", "F -6.97 1.97 13.94", "F -6.50 0.35 12.49", "C -5.16 0.51 14.46", "F -4.60 1.43 15.29", "F -4.17 -0.21 13.85", "C -6.01 -0.47 15.35", "F -6.98 0.26 15.98", "F -6.59 -1.40 14.53", "C -5.19 -1.23 16.45", "F -4.20 -1.95 15.84", "F -4.63 -0.31 17.29", "C -6.02 -2.23 17.32", "F -6.57 -3.18 16.51", "F -7.02 -1.55 17.95", "C -5.23 -3.00 18.43", "F -4.70 -2.14 19.33", "F -6.09 -3.82 19.07", "F -4.24 -3.75 17.90", "H -6.39 4.65 9.19", "H -6.10 5.85 10.49", "H -4.17 4.49 11.35", "H -4.31 3.36 9.98"]}, "run_times": ["rev-vdW-DF2 relaxation of a molecule in VASP, with the learned potential PET-MAD-S choosing the steps, 2 runs (33 atoms): 560 to 885 s each on 32 vCPUs (AMD EPYC).", "single points of a molecule in VASP, in rev-vdW-DF2, optB88-vdW, BEEF-vdW (33 atoms): 979 s on 32 vCPUs (AMD EPYC).", "single points of a molecule in VASP, in r²SCAN+rVV10 (33 atoms): 434 s on 32 vCPUs (AMD EPYC).", "rev-vdW-DF2 relaxation of a molecule in VASP, with the learned potential PET-MAD-S choosing the steps (2 atoms): 160 s on 8 vCPUs (AMD EPYC).", "single points of a molecule in VASP, in rev-vdW-DF2, optB88-vdW, BEEF-vdW (2 atoms): 206 s on 8 vCPUs (AMD EPYC).", "single points of a molecule in VASP, in r²SCAN+rVV10 (2 atoms): 183 s on 8 vCPUs (AMD EPYC).", "search over packings with the learned potential PET-MAD-S and D3 (104 atoms): 926 s on 32 vCPUs (AMD EPYC).", "rev-vdW-DF2 relaxation in VASP, with the learned potential PET-MAD-S choosing the steps, 13 runs (56 to 104 atoms): 8,042 to 34,685 s each on 32 vCPUs (AMD EPYC, Intel Xeon).", "rev-vdW-DF2 relaxation in VASP, with the learned potential PET-MAD-S choosing the steps, 6 runs (24 to 40 atoms): 2,336 to 10,462 s each on 16 vCPUs (AMD EPYC, Intel Xeon).", "single points in VASP, with no result as it ran out of memory: 5,229 s on 32 vCPUs (AMD EPYC).", "single points in VASP, in rev-vdW-DF2, optB88-vdW, BEEF-vdW, with spin (104 atoms): 14,607 s on 60 vCPUs (Intel Xeon).", "single points in VASP, with no result as it passed its time limit: 39,604 s on 32 vCPUs (AMD EPYC).", "single points in VASP, in r²SCAN+rVV10, with spin (104 atoms): 20,672 s on 60 vCPUs (Intel Xeon).", "single points in VASP, in rev-vdW-DF2, optB88-vdW, BEEF-vdW, with spin, 5 runs (24 to 60 atoms): 4,740 to 8,384 s each on 32 vCPUs (AMD EPYC, Intel Xeon).", "single points in VASP, in r²SCAN+rVV10, with spin, 5 runs (24 to 60 atoms): 8,538 to 14,942 s each on 32 vCPUs (AMD EPYC).", "search over packings with the learned potential PET-MAD-S and D3, 2 runs (56 to 60 atoms): 345 to 874 s each on 16 vCPUs (AMD EPYC)."]}